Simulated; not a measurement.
{"reaction": "AlH(CH3)2 + AlCl3 → AlH(CH3)Cl + Al(CH3)Cl2", "what": "Exchange of ligands in the gas: CH3 on Al changes places with Cl on the Al of AlCl3.", "about": "One reaction of two uncharged molecules in the gas. The first is a precursor for atomic layer or chemical vapour deposition, a fragment of one or the product of its earlier exchanges, and the other a co-reactant, etchant, by-product or radical that it may meet. Such reactions run where doses overlap, and are only analogues of those on a surface. The reaction was listed by rule, so the same pair may react faster in another way, and its molecules may never have been made. Each is taken as a monomer, though some, such as BH3 and many of Al's, dimerise. Formulas show which atoms are joined, and no multiple bonds.", "method": {"program": "PySCF 2.15.1, in Gaussian basis sets with density fitting. Elements beyond Kr have scalar-relativistic core potentials, and lighter ones no relativity.", "search": "The learned potential OrbMol-v2 searched each molecule's shapes, conformers and spins. It sought the path from random guesses with the bonds half made, and by drawing the free molecules together, and followed each saddle down on both sides. Isomers of one complex are taken to interconvert freely.", "structures": "The lowest few forms of each molecule and the lowest path's saddles were relaxed in ωB97X-D3(BJ), in def2-TZVP with def2-SVP on C and H. So were that path's intermediates, and the reactants' complex and the deepest one where the potential binds them by over 34 kJ/mol, in one whole spin. That functional also gave the harmonic vibrations (by finite differences), the dipoles, the Mayer bond orders and the Hirshfeld charges, whose free atoms are spherical, spin-restricted Hartree–Fock ones.", "energies": "Single points on those structures in def2-TZVPD, with no counterpoise correction. ωB97M-V is the main method, and each molecule has the spin that is lowest in it. Open shells are unrestricted, and so is a singlet saddle, pair's complex or molecule with a partly filled d shell, where ωB97X-D3(BJ) finds that lower. Those states were tested for stability only in that functional, from which the others start. The d⁰ molecules of Cr, Ru and Os were tested too, unless a doubt says otherwise, but are taken as open shells only where all four functionals prefer that by 8 kJ/mol or more, since exact exchange favours it. Other singlet molecules are restricted and untested. r²SCAN has no exact exchange, and usually puts barriers too low. Spin–orbit coupling is left out, but for the levels of free O, OH and halogen atoms, which are from separate first-order PBE0 runs in our DFT code.", "CCSD(T)": "On restricted Hartree–Fock orbitals with a frozen core, in def2-TZVPP, plus MP2's change on going to def2-QZVPP. It isn't extrapolated to a complete basis. Transition metals' outer s and p shells, and the d shells of Ga to Br and In to I, are correlated in these valence bases with no counterpoise correction, which overbinds their saddles and complexes (by up to 26 kJ/mol, or 39%, in a few tests in MP2).", "thermal_terms": "Ideal gases at 1 bar, of rigid rotors with unscaled harmonic vibrations, each in one conformer. The entropy of modes under about 100 cm⁻¹ is damped by Grimme's formula. All the methods share these terms.", "rates": "Transition-state theory from the free reactants over each saddle, with Eckart's tunnelling. That is in series with their meeting, as hard spheres 5 Å across, and with the products' parting, by detailed balance with such a meeting (or for a single product, with its falling apart at kT/h). They're forward rates, in the limit of high pressure, with any complex in a steady state. An error of 10 kJ/mol changes one eightfold at 300 °C. The shared entropies' error can be tenfold too, and isn't in the spread."}, "known_errors": ["Against measurements on small molecules, ωB97M-V missed three of our five marks. Its reaction enthalpies are off by 7 kJ/mol on average (8%) in 27 cases with no transition metal, which passed, and by 20 (24%) in 14 with one, which missed. Its 16 rates of abstraction are off threefold on average, which passed. Its 12 other rates are off twentyfold, and their changes between like cases by 106%, which missed. The worst are its only two of transition metals: Ti(NMe2)4 with NH3 is ten million times too slow, for no known reason, and Fe(CO)4 with H2, which changes spin, 20,000 times too fast. Its 20 activation energies are off by 7 kJ/mol (42%), which missed. In that order CCSD(T), which lacks that Ti case, is off by 6%, 16%, elevenfold, eightfold and 21%. Four more cases have no calculated rate. Nearly all the rates are of silanes and germanes, and none is of Mo, W, Ru, Rh or Ir, nor of an exchange between centres, a silylation, an addition to an oxo or a transfer of O.", "In 47 random cases with a rate, most of them small, a separate search from other random starts gave one over ten times higher in 1 (2%), by 300,000 times, and over ten times lower in 2.", "DFT refines only the potential's lowest saddle for a stage, unless that fails. "], "molecules": {"AlH(CH3)2": {"spin": "singlet", "reacting_bonds": ["Al–C 1.95 Å, order 1.06"], "charges_e": ["Al +0.55"], "dipole_D": 0.75, "symmetry_number": 2}, "AlCl3": {"spin": "singlet", "reacting_bonds": ["Al–Cl 2.07 Å, order 1.27"], "charges_e": ["Al +0.54"], "dipole_D": 0.0, "symmetry_number": 6}, "AlH(CH3)Cl": {"spin": "singlet", "reacting_bonds": ["Al–Cl 2.10 Å, order 1.16"], "charges_e": ["Al +0.55"], "dipole_D": 1.95, "symmetry_number": 1}, "Al(CH3)Cl2": {"spin": "singlet", "reacting_bonds": ["Al–C 1.93 Å, order 1.13"], "charges_e": ["Al +0.56"], "dipole_D": 2.13, "symmetry_number": 2}}, "reaction_enthalpy_at_298_K_kJ_mol": {"ωB97M-V": -31.8, "PW6B95-D3(BJ)": -31.8, "PBE0-D3(BJ)": -32.0, "r²SCAN-D4": -30.8, "CCSD(T)": -29.4, "range": "2.6 kJ/mol, 8% of their mean size", "signs": "agree"}, "of_which_zero_point_kJ_mol": 1.7, "reaction_entropy_at_298_K_J_mol_K": 14.1, "ωB97M-V_reaction_free_energy_at_1_bar_kJ_mol": {"100 °C": -37.1, "200 °C": -38.5, "300 °C": -39.8, "400 °C": -41.2}, "paths": [{"whole_spin": "singlet", "tries": 64, "path": "The lowest found. A lower one may exist.", "stages": [{"no_barrier": "On the potential the free reactants can fall together into an intermediate with both the old and the new bonds with no barrier. ωB97X-D3(BJ) single points at 20 places on that approach, from +1 to -152 kJ/mol over those molecules in their lowest spins, show none over 4 kJ/mol, though one between two of them wouldn't show, and that functional and basis tend to bind more than ωB97M-V does."}, {"no_barrier": "On the potential the free products can fall together into an intermediate with both the old and the new bonds with no barrier. ωB97X-D3(BJ) single points at 20 places on that approach, from +1 to -120 kJ/mol over those molecules in their lowest spins, show none over 4 kJ/mol, though one between two of them wouldn't show, and that functional and basis tend to bind more than ωB97M-V does."}], "lowest_complexes_found": [{"what": "the products' complex", "enthalpy_over_the_free_reactants_at_298_K_kJ_mol": {"ωB97M-V": -155.4, "PW6B95-D3(BJ)": -163.6, "PBE0-D3(BJ)": -166.0, "r²SCAN-D4": -164.2, "range": "10.6 kJ/mol, 7% of their mean size", "signs": "agree"}, "entropy_at_298_K_J_mol_K": -166.8, "parting": ["Al–C 4.12 Å, order 0.00", "Al–Cl 4.07 Å, order 0.00"], "forming": ["Al–Cl 2.10 Å, order 1.18", "Al–C 1.92 Å, order 1.16"], "other_bonds_between_the_two": ["Al–Al 2.78 Å, order 0.20", "Al–Cl 2.28 Å, order 0.65", "H–Al 1.71 Å, order 0.47"], "charge_on_the_first_reactants_atoms_e": 0.06}, {"what": "the reactants' complex", "enthalpy_over_the_free_reactants_at_298_K_kJ_mol": {"ωB97M-V": -144.9, "PW6B95-D3(BJ)": -152.8, "PBE0-D3(BJ)": -155.1, "r²SCAN-D4": -153.3, "range": "10.2 kJ/mol, 7% of their mean size", "signs": "agree"}, "entropy_at_298_K_J_mol_K": -167.1, "parting": ["Al–C 1.94 Å, order 1.14", "Al–Cl 2.23 Å, order 0.74"], "forming": ["Al–Cl 2.33 Å, order 0.56", "Al–C 3.97 Å, order 0.00"], "other_bonds_between_the_two": ["Al–Al 2.78 Å, order 0.20", "H–Al 1.67 Å, order 0.53"], "charge_on_the_first_reactants_atoms_e": 0.06}, {"what": "an intermediate with both the old and the new bonds", "enthalpy_over_the_free_reactants_at_298_K_kJ_mol": {"ωB97M-V": -118.4, "PW6B95-D3(BJ)": -124.1, "PBE0-D3(BJ)": -127.1, "r²SCAN-D4": -124.9, "range": "8.7 kJ/mol, 7% of their mean size", "signs": "agree"}, "entropy_at_298_K_J_mol_K": -178.6, "parting": ["Al–C 2.16 Å, order 0.53", "Al–Cl 2.23 Å, order 0.73"], "forming": ["Al–Cl 2.31 Å, order 0.60", "Al–C 2.05 Å, order 0.72"], "other_bonds_between_the_two": ["Al–Al 2.76 Å, order 0.16"], "charge_on_the_first_reactants_atoms_e": 0.09}]}], "rates": {"no_saddle": "The methods enter only by the reaction's free energy, so their agreement says nothing of the rate's error.", "°C": [100, 200, 300, 400], "log10_rate_constant_cm3_per_molecule_and_s": {"hard spheres": [-9.5, -9.4, -9.4, -9.3]}, "ωB97M-V_log10_chance_per_collision": [0.0, 0.0, 0.0, 0.0], "ωB97M-V_limited_at_300_°C_by": "the reactants' meeting, so this is only a ceiling, and the need to line up can make the real rate far lower"}, "run_times": ["search over shapes, conformers and spins, with the learned potential OrbMol-v2, 4 runs (4 to 10 atoms): 13 to 21 s each on 4 vCPUs (AMD EPYC).", "ωB97X-D3(BJ) relaxations and vibrations, and single points in four functionals, in PySCF, 4 runs (4 to 10 atoms): 58 to 106 s each on 4 vCPUs (AMD EPYC).", "search for a reaction's path, with the learned potential OrbMol-v2 (14 atoms): 223 s on 16 vCPUs (AMD EPYC).", "ωB97X-D3(BJ) single points along a path, in PySCF, 2 runs (14 atoms): 146 to 301 s each on 8 vCPUs (AMD EPYC).", "ωB97X-D3(BJ) relaxation of a complex, its vibrations, and single points in four functionals, in PySCF, 3 runs (14 atoms): 544 to 587 s each on 8 vCPUs (AMD EPYC).", "CCSD(T) in a triple-zeta basis, and MP2 in that and a quadruple-zeta one, in PySCF, 3 runs (4 to 10 atoms): 56 to 158 s each on 4 vCPUs (AMD EPYC).", "CCSD(T) in a triple-zeta basis, and MP2 in that and a quadruple-zeta one, in PySCF (7 atoms): 114 s on 8 vCPUs (AMD EPYC)."]}